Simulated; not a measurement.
{"property": "local vibrational modes of a defect", "host": "4H-SiC", "formula": "SiC", "defect": "O on a site of C paired with O on a site of C", "symbol": "O_C–O_C", "charge": "+2", "space_group_of_the_host": "P6_3mc", "series": ["Local modes of O on a site of C paired with another defect, in 4H-SiC", "Local modes of O_C–O_C in 4H-SiC, by charge", "Local modes of O_C–O_C(+2) across hosts"], "method": "Every value is calculated by DFT, and not measured, in the plane-wave PAW program VASP 6.6.1, and is in the meta-GGA r²SCAN unless it's under another method's name. The cell has 96 sites, on the lattice of r²SCAN in our DFT code, with one mean-value k-point, a cutoff of 500 eV and the PAW files C_GW_new, O_GW_new and Si. Its charge has a uniform background, and its forces no correction for that. Each run began with a rough one in PBEsol, from neutral atoms, whose mismatch in charge can set off a BRMIX warning there. The form and spin that it starts from were the lowest at this charge in HSE06, in a search of many sites, shapes and spins in our DFT code, on an earlier build, in which this charge is stable for some Fermi levels. That leaves out states whose carrier spreads into the host's bands. Such a search misses a lower form in about 4% of cases. r²SCAN relaxed that start, and moved each light atom (O#2 and O#1) by ±0.02 Å along three axes. The other force constants began as the perfect supercell's in r²SCAN, with guessed springs for new bonds. Those that a local mode needs were then calculated, by further moves along it, until at least 95% of it lay along calculated moves. That analysis is by our own code. To compare methods, the screened hybrid HSE06 and the GGAs PBEsol and RPBE were each set to relax the defect in that cell, and to move one light atom there along its stiffest axis. All keep that one lattice. Each method's own would change its values. There is no dispersion term, spin–orbit coupling, temperature or zero-point expansion of the lattice.", "lab_check": "For modes of heavier atoms, r²SCAN passed a check against 45 measured lines in semiconductors, with none in an oxide. It found no mode for one. Its harmonic values of the rest were 2.0% off on average and 9% at worst, and its changes between defects in one host were 8% off, with the right sign in 269 of the 270 that were over 3%. HSE06 was about 2% off, and PBEsol and RPBE 3 to 4% too low. Over both H and heavier atoms, 45 isotope shifts were 4.6% off. Most of the measured lines were read in abstracts, reviews and tables, and no mode in a gap of the host's bands was among them.", "known_error": "In 95 defects in oxides, nitrides and other crystals with wide gaps, a cell of about twice this size changed local modes by 0.5% on average and 2.6% at most, but for one that relaxed otherwise. A 2×2×2 k-mesh changed those of about 120 defects by 0.2% on average and 3% at most. Harder PAW files at 950 eV changed 115 defects' modes by 0.5% on average and 7% at most. Moving every atom changed three defects' by at most 0.2%. A mode near a band's edge can count as local in one cell and not in another, and one can be missed if it's weakly localised, above all in a gap, or if it lies mostly on a displaced neighbour. Under 1,000 cm⁻¹ HSE06's values, which come from its forces, are now and then rough. ", "definitions": "A local mode here lies outside the perfect crystal's phonon bands (over 1% above their top, or in a gap and 2.5% clear of them), and has at least 30% of its kinetic energy on the light atoms and their neighbours. The defect's other atoms may have modes of their own, which are given apart, and only where they were calculated and lie over 2% above the bands. The point group is that of the atoms within about 3 Å of the defect, to 0.05 Å. Modes that it makes degenerate are given as one, at their mean, since the cell's shape and its k-points can split them, and can lower the point group too. Wavenumbers are harmonic unless they're called anharmonic, and are for each element's commonest isotope. Whether a mode shows in infrared absorption or Raman scattering isn't calculated. A light atom's force constants and own wavenumbers are with every other atom held, along its three principal axes, and aren't lines of a spectrum. Its quartiles are those of the wavenumbers among which its kinetic energy along that axis is shared once all atoms move. Inside the host's bands these are rough, since they rest mostly on the perfect crystal's force constants, and are no sharp lines. A small v is a vacancy.", "structure_in_r²SCAN": {"shape": "One O lies 0.31 Å from a 4-fold site of C, with 3 Si at 1.85 to 1.86 Å. One O lies 0.70 Å from a 4-fold site of C, with 3 Si at 1.80 to 1.82 Å. Those two atoms are 2.82 Å apart. Of the host's other atoms, these have drawn together: Si–Si from 3.08 to 2.38 Å.", "point_group": "C1", "atoms_Å": {"O#1": "0.000 0.000 0.000", "O#2": "-2.802 0.224 -0.169", "Si#3": "-2.509 -1.213 0.870", "Si#4": "-3.241 -0.076 -1.891", "Si#5": "-3.252 1.758 0.709", "Si#6": "-0.197 -0.114 -1.840", "Si#7": "1.349 -1.053 0.731", "Si#8": "-0.202 1.701 0.732"}, "largest_force_left_eV/Å": 0.007}, "electrons_in_r²SCAN": {"net_spin_μB": 0, "least_gap_within_one_spin_at_the_k_point_eV": 2.62, "energies_of_other_net_spins_above_it_unrelaxed_eV": {"2 μB": 2.41}}, "top_of_the_host's_phonon_bands_in_r²SCAN": "956 cm⁻¹, from the force constants of a perfect cell of 160 sites. Those lack the long-range field of the longest longitudinal optical waves, which may lie higher, or in a gap. Without that field a gap among the optical bands can also close, and a mode in it then isn't listed.", "local_modes": "In r²SCAN none was found about O#2 and O#1, whose motion is shared among the host's own modes, or only weakly localised.", "light_atoms_in_r²SCAN": [{"atom": "O#2", "neighbours_Å": {"Si#3": 1.798, "Si#4": 1.802, "Si#5": 1.824}, "principal_axes": [{"axis": "-0.02 0.89 -0.46", "force_constant_eV/Å²": 20.2, "own_wavenumber_cm⁻¹": 587, "quartiles_cm⁻¹": [530, 620, 630]}, {"axis": "-0.06 -0.46 -0.89", "force_constant_eV/Å²": 16.8, "own_wavenumber_cm⁻¹": 535, "quartiles_cm⁻¹": [480, 560, 580]}, {"axis": "1.00 0.00 -0.06", "force_constant_eV/Å²": 6.97, "own_wavenumber_cm⁻¹": 344, "quartiles_cm⁻¹": [230, 290, 380]}]}, {"atom": "O#1", "neighbours_Å": {"Si#6": 1.854, "Si#7": 1.861, "Si#8": 1.863}, "principal_axes": [{"axis": "-0.63 0.51 -0.58", "force_constant_eV/Å²": 14.5, "own_wavenumber_cm⁻¹": 496, "quartiles_cm⁻¹": [430, 500, 530]}, {"axis": "0.08 -0.70 -0.70", "force_constant_eV/Å²": 14.0, "own_wavenumber_cm⁻¹": 488, "quartiles_cm⁻¹": [420, 490, 510]}, {"axis": "0.77 0.49 -0.40", "force_constant_eV/Å²": 9.37, "own_wavenumber_cm⁻¹": 399, "quartiles_cm⁻¹": [320, 380, 440]}]}], "own_wavenumber_of_O#2_along_its_stiffest_axis": {"by_method_cm⁻¹": {"r²SCAN": 587, "HSE06": 591, "PBEsol": 566, "RPBE": 569}, "methods'_range_as_%_of_their_mean": 4.3}, "bonds_by_method_Å": {"mean from O#2 to Si#3, Si#4 and Si#5": {"r²SCAN": 1.808, "HSE06": 1.806, "PBEsol": 1.813, "RPBE": 1.817}, "mean from O#1 to Si#6, Si#7 and Si#8": {"r²SCAN": 1.859, "HSE06": 1.856, "PBEsol": 1.862, "RPBE": 1.867}}, "host_crystal": {"primitive_cell_Å": ["3.0779 0.0000 0.0000", "-1.5390 2.6655 0.0000", "0.0000 0.0000 10.0772"], "supercell_matrices": {"96 sites": [[4, 2, 0], [-2, 2, 0], [1, 2, 1]]}}, "run_times": ["r²SCAN relaxation, force constants and local modes, in VASP, in the small cell (96 atoms): 2,687 s on 16 vCPUs (AMD EPYC).", "HSE06 relaxation and displacements, in VASP, in the small cell (96 atoms): 943 s on 32 vCPUs (AMD EPYC).", "PBEsol relaxation and displacements, in VASP, in the small cell (96 atoms): 189 s on 16 vCPUs (AMD EPYC).", "RPBE relaxation and displacements, in VASP, in the small cell (96 atoms): 205 s on 16 vCPUs (AMD EPYC).", "r²SCAN single point at another spin, in VASP, in the small cell (96 atoms): 151 s on 16 vCPUs (Intel Xeon)."]}